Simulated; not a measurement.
{"material": "R-3m MgCN₂(01-12) on R-3m NaLuS₂(0001)", "family": "junctions of semiconductors and insulators", "design": {"substrate": "NaLuS2", "film": "MgCN2", "fit": 1}, "method": "One abrupt interface between two stoichiometric slabs in vacuum, at 0 K, with the film strained to the substrate. Indices are on the axes of each space group's standard setting. Each crystal was relaxed beforehand in r²SCAN+rVV10 in VASP. The learned potential PET-MAD ranked its faces and endings, and with D3 chose the arrangement, and but for magnetic metals and some other magnets set the film's thinning and inner displacements and each slab's far face, which DFT holds as they are. r²SCAN+rVV10 in our DFT code (PAW, 480 eV, dipole correction) relaxed up to 6 Å on each side of the interface, and the same atoms of each slab alone, for up to three pairs of endings. The values are those of the pair with the highest work of separation less the cost of its two cuts, which is the potential's less what the bare slabs gain in DFT. Band edges are those of the unstrained bulk crystals in HSE06, plus any spin–orbit shift from r²SCAN in VASP, lined up by the atoms' potentials in each slab's middle, and followed to the interface along any field there.", "check_against_measurements": {"summary": "The valence offsets were compared with published measurements on 103 pairs, whatever face was measured, and the conduction offsets on 40, many of them derived from measured gaps. They were 0.91 and 0.93 eV off (root mean square). Half of the valence offsets were within 0.38 eV, but 19 missed by over 1 eV, and the worst by 3.9 eV. Sorted afterwards, those with a face that is said to be made neutral by a partly filled plane, or with a warning of a field, did no better than predicting no change, and those with a gap of over 6 eV were about 1.2 eV off. The work and the dipole are unchecked. About a fifth of the library was added after this comparison: most of its magnets, ordered alloys and semimetals, every crystal of over 24 atoms, and those with Pr, Nd or a noble gas.", "properties": {"valence offset": {"bar": "missed, with a mean error in a change of 0.92 eV, against a bar of 0.35 and 1.76 for predicting no change", "least_change_taken_as_resolved": "0.95 eV"}, "conduction offset": {"bar": "missed, with a mean error in a change of 0.70 eV, against a bar of 0.35 and 1.42 for predicting no change", "least_change_taken_as_resolved": "0.95 eV"}}}, "known_limit": "Where our DFT code holds a lanthanide's 4f shell in the core, it uses pslibrary's PAW files with an added f projector. That projector was set by agreement with VASP, so a repeat in VASP isn't wholly independent. Our DFT code often warns that a k-mesh, which is shifted off Γ, lacks the crystal's symmetry. For 107 bulk crystals with that warning, the HSE06 gaps were within 0.1 eV of VASP's. Its effect on the slabs is untested.", "warnings": ["The 4f electrons of Lu are held in the core, as for a trivalent atom, by pslibrary's PAW files with an added f projector that was set by agreement with VASP.", "Nothing tests how far the two crystals would react in time, or whether this interface could be grown. Other faces, endings or oxygen contents can give very different values."], "caution": "Some of these results are doubtful; see the notes after them.", "substrate": {"formula": "NaLuS2", "space_group": "R-3m", "lattice_lengths_A": [3.865, 3.865, 19.616], "face": "(0001)", "cells_in_the_ending": 2, "outer_planes_before_relaxing": "Na, S₂ at 1.8 Å", "on_the_relaxed_bare_face": "each element's outermost atom lies at a depth of 0.0 Å for Na, 1.4 Å for S and 2.9 Å for Lu", "hse06_gap_eV": 3.25, "r2scan_rvv10_gap_without_spin_orbit_coupling_eV": 2.73, "spin_orbit_coupling_included": true, "bare_ionisation_energy_eV": 3.45, "bare_electron_affinity_eV": 0.2}, "film": {"formula": "MgCN2", "space_group": "R-3m", "lattice_lengths_A": [3.243, 3.243, 14.116], "face": "(01-12)", "cells_in_the_ending": 1, "outer_planes_before_relaxing": "N, MgC at 0.5 Å, N at 0.9 Å, N at 2.6 Å", "on_the_relaxed_bare_face": "each element's outermost atom lies at a depth of 0.0 Å for N, 0.3 Å for C and 0.4 Å for Mg", "note": "The lattice lengths are the unstrained crystal's, and the bare levels the strained film's.", "hse06_gap_eV": 5.03, "r2scan_rvv10_gap_without_spin_orbit_coupling_eV": 4.21, "spin_orbit_coupling_included": false, "bare_ionisation_energy_eV": 6.07, "bare_electron_affinity_eV": 1.04}, "fit": "6 cells of MgCN₂(01-12) on 8 of NaLuS₂(0001), with [2-1-10] along [1-100], in 103.5 Å² and 264 atoms; the film is strained by +3.2% and +1.8% in the plane and −1.7% along its normal", "values": {"valence_offset_eV": -1.92, "conduction_offset_eV": -0.14, "work_of_separation_J_per_m2": 0.33, "shortest_distance_across_A": 2.35, "interface_dipole_eV": 0.7, "alignment": "between types I and II, as the two conduction edges are nearly level"}, "standard_errors": {}, "definitions": {"valence_offset_eV": "The film's valence edge less the substrate's.", "conduction_offset_eV": "The film's conduction edge less the substrate's.", "work_of_separation_J_per_m2": "The energy to part the interface into two relaxed slabs, with the film still strained.", "shortest_distance_across_A": "The shortest distance between an atom of the substrate and one of the film.", "interface_dipole_eV": "How far joining raises the film's levels against the substrate's, from where a common vacuum level puts them."}, "search": ["the learned potential PET-MAD, with D3's dispersion, relaxed 32 placings, and has a work of separation of 0.47 J/m² for this one", "NaLuS₂(0001) is made neutral by a partly filled outer plane, and ends, before relaxing and in 2 cells of its face, in Na, S₂ at 1.8 Å", "MgCN₂ ends, before relaxing and in one cell of its face, in N, MgC at 0.5 Å, N at 0.9 Å, N at 2.6 Å"], "other_endings": [], "bonding": "shortest distance across 2.35 Å (N–Na, the film's atom first); contacts within 1.17 times their covalent radii and 0.7 Å of both atoms' shortest: N–Na 3.9 per nm² at 2.35–2.65 Å, C–Na 2.9 per nm² at 2.54–2.82 Å, Mg–Na 1.9 per nm² at 3.09–3.28 Å", "structure": {"cell_A": [[-5.797, -3.347, 0.0], [7.73, -13.388, 0.0], [0.0, 0.0, 50.4]], "symbols": "Na S S Lu Lu S S Na Na S S Lu Lu S S Na Na S S Lu Lu S S Na Na S S Lu Lu S S Na Na S S Lu Lu S S Na Na S S Lu Lu S S Na Na S S Lu Lu S S Na Na S S Lu Lu S S Na Na S S Lu Lu S S Na Na S S Lu Lu S S Na Na S S Lu Lu S S Na Na S S Lu Lu S S Na N Mg C N N Mg C N N Mg C N N Mg C N N Mg C N N Mg C N N Mg C N N Mg C N N Mg C N N Mg C N N Mg C N N Mg C N N Mg C N N Mg C N N Mg C N N Mg C N N Mg C N N Mg C N N Mg C N N Mg C N N Mg C N N Mg C N N Mg C N N Mg C N N Mg C N N Mg C N N Mg C N N Mg C N N Mg C N N Mg C N N Mg C N N Mg C N N Mg C N N Mg C N N Mg C N N Mg C N N Mg C N N Mg C N N Mg C N N Mg C N N Mg C N N Mg C N", "substrate_atoms": 96, "positions_from_the_learned_potential_A": [[1.91, -10.06, 6.66], [-0.01, -11.16, 8.07], [1.94, -7.81, 8.03], [3.88, -8.92, 9.53], [-0.02, -8.94, 9.56], [1.94, -10.03, 11.02], [3.85, -6.7, 11.03], [1.93, -7.81, 12.81], [-0.0, -11.16, 12.81], [-0.0, -8.93, 14.6], [3.86, -8.93, 14.6], [-1.93, -10.04, 16.08], [1.93, -10.04, 16.08], [1.93, -7.81, 17.55], [-0.0, -11.16, 17.55], [3.86, -8.93, 19.34], [-0.0, -8.93, 19.34], [1.93, -10.05, 21.08], [-1.92, -10.04, 21.07], [-0.02, -11.16, 22.6], [1.95, -7.8, 22.57], [3.87, -8.91, 24.04], [-0.01, -8.92, 24.02], [1.94, -9.92, 25.51], [-0.03, -6.71, 6.66], [-1.94, -7.81, 8.07], [0.0, -4.46, 8.03], [1.95, -5.57, 9.53], [-1.96, -5.59, 9.56], [0.01, -6.69, 11.02], [1.92, -3.35, 11.03], [0.0, -4.46, 12.81], [-1.93, -7.81, 12.81], [-1.93, -5.58, 14.6], [1.93, -5.58, 14.6], [-3.86, -6.69, 16.08], [0.0, -6.69, 16.08], [0.0, -4.46, 17.55], [-1.93, -7.81, 17.55], [1.93, -5.58, 19.34], [-1.93, -5.58, 19.34], [-0.01, -6.69, 21.08], [-3.86, -6.68, 21.09], [-1.95, -7.82, 22.59], [0.02, -4.46, 22.59], [1.94, -5.58, 24.06], [-1.92, -5.61, 24.07], [0.08, -6.73, 25.52], [-1.96, -3.36, 6.66], [-3.87, -4.46, 8.07], [5.8, -14.5, 8.03], [0.01, -2.22, 9.53], [3.84, -15.63, 9.56], [-1.92, -3.34, 11.02], [7.72, -13.4, 11.03], [-1.93, -1.12, 12.81], [-3.86, -4.46, 12.81], [-3.86, -2.23, 14.6], [0.0, -2.23, 14.6], [-5.8, -3.35, 16.08], [-1.93, -3.35, 16.08], [-1.93, -1.12, 17.55], [-3.86, -4.46, 17.55], [0.0, -2.23, 19.34], [-3.86, -2.23, 19.34], [-1.95, -3.35, 21.11], [1.95, -16.72, 21.11], [-3.88, -4.48, 22.64], [-1.91, -1.11, 22.61], [0.0, -2.24, 24.05], [-3.85, -2.24, 24.12], [-1.87, -3.42, 25.54], [3.84, -13.4, 6.66], [1.92, -14.51, 8.07], [3.87, -11.15, 8.03], [5.81, -12.27, 9.53], [1.91, -12.28, 9.56], [3.88, -13.38, 11.02], [5.78, -10.05, 11.03], [3.86, -11.16, 12.81], [1.93, -14.5, 12.81], [1.93, -12.27, 14.6], [5.8, -12.27, 14.6], [-0.0, -13.39, 16.08], [3.86, -13.39, 16.08], [3.86, -11.16, 17.55], [1.93, -14.5, 17.55], [5.8, -12.27, 19.34], [1.93, -12.27, 19.34], [3.85, -13.4, 21.11], [0.02, -13.39, 21.09], [1.92, -14.51, 22.64], [3.88, -11.14, 22.59], [5.8, -12.27, 24.05], [1.91, -12.23, 24.09], [3.85, -13.32, 25.48], [-1.81, -9.78, 43.74], [-1.02, -7.8, 43.37], [-1.22, -10.81, 43.48], [-0.62, -11.85, 43.18], [-0.95, -7.93, 41.24], [-3.1, -7.54, 40.94], [2.54, -7.26, 40.88], [3.13, -8.27, 40.52], [-2.96, -7.82, 38.77], [3.29, -8.51, 38.35], [-2.35, -8.79, 38.35], [-1.73, -9.76, 37.92], [0.53, -10.53, 36.21], [-1.58, -10.11, 35.78], [-1.42, -7.04, 35.78], [2.09, -6.34, 35.36], [-1.44, -10.45, 33.64], [2.24, -6.68, 33.22], [-0.83, -11.42, 33.22], [-2.78, -7.93, 32.79], [-0.51, -8.56, 30.99], [-2.66, -8.2, 30.63], [2.96, -7.92, 30.64], [3.55, -8.94, 30.29], [-2.57, -8.35, 28.33], [3.7, -9.04, 28.18], [-1.96, -9.39, 28.05], [-1.35, -10.42, 27.83], [-4.39, -5.32, 43.74], [-3.6, -3.33, 43.37], [-3.79, -6.34, 43.48], [-3.19, -7.38, 43.18], [-3.52, -3.47, 41.24], [2.06, -16.47, 40.94], [-0.04, -2.8, 40.88], [0.55, -3.81, 40.52], [-5.54, -3.36, 38.77], [0.72, -4.05, 38.35], [-4.92, -4.33, 38.35], [-4.3, -5.3, 37.92], [-2.04, -6.07, 36.21], [-4.16, -5.65, 35.78], [-4.0, -2.58, 35.78], [-0.48, -1.88, 35.36], [-4.02, -5.99, 33.64], [-0.34, -2.22, 33.22], [-3.4, -6.96, 33.22], [-5.36, -3.47, 32.79], [-3.07, -4.13, 31.01], [-5.23, -3.74, 30.66], [0.39, -3.48, 30.63], [0.97, -4.5, 30.25], [-5.15, -3.89, 28.37], [1.11, -4.59, 28.13], [-4.55, -4.93, 28.07], [-3.95, -5.95, 27.81], [0.77, -14.24, 43.74], [1.55, -12.26, 43.37], [1.36, -15.27, 43.48], [1.96, -16.31, 43.18], [1.63, -12.39, 41.24], [-0.52, -12.01, 40.94], [5.11, -11.73, 40.88], [5.7, -12.74, 40.52], [-0.39, -12.28, 38.77], [5.87, -12.98, 38.35], [0.23, -13.25, 38.35], [0.85, -14.23, 37.92], [3.11, -14.99, 36.21], [0.99, -14.57, 35.78], [1.15, -11.5, 35.78], [4.67, -10.8, 35.36], [1.13, -14.91, 33.64], [4.81, -11.15, 33.22], [1.75, -15.89, 33.22], [-0.21, -12.4, 32.79], [2.07, -13.04, 31.0], [-0.08, -12.67, 30.66], [5.55, -12.39, 30.66], [6.14, -13.4, 30.32], [0.01, -12.82, 28.38], [6.26, -13.5, 28.2], [0.63, -13.86, 28.08], [1.23, -14.88, 27.83], [1.09, -8.11, 43.74], [1.87, -6.12, 43.37], [1.68, -9.13, 43.48], [2.28, -10.17, 43.18], [1.95, -6.25, 41.24], [-0.2, -5.87, 40.94], [-0.36, -8.94, 40.88], [0.23, -9.95, 40.52], [-0.07, -6.15, 38.77], [0.39, -10.19, 38.35], [0.55, -7.12, 38.35], [1.17, -8.09, 37.92], [3.43, -8.86, 36.21], [1.32, -8.44, 35.78], [1.47, -5.37, 35.78], [-0.8, -8.01, 35.36], [1.45, -8.78, 33.64], [-0.66, -8.36, 33.22], [2.07, -9.75, 33.22], [0.12, -6.26, 32.79], [2.37, -6.91, 30.99], [0.23, -6.51, 30.69], [0.09, -9.58, 30.66], [0.68, -10.59, 30.33], [0.32, -6.7, 28.04], [0.7, -10.78, 28.25], [0.94, -7.76, 27.86], [1.55, -8.8, 27.67], [-1.49, -3.64, 43.74], [-0.7, -1.66, 43.37], [-0.9, -4.67, 43.48], [-0.29, -5.71, 43.18], [-0.63, -1.79, 41.24], [4.95, -14.8, 40.94], [-2.94, -4.47, 40.88], [-2.35, -5.48, 40.52], [-2.64, -1.68, 38.77], [-2.18, -5.72, 38.35], [-2.02, -2.66, 38.35], [-1.4, -3.63, 37.92], [0.86, -4.39, 36.21], [-1.26, -3.97, 35.78], [-1.1, -0.9, 35.78], [-3.38, -3.55, 35.36], [-1.12, -4.32, 33.64], [-3.24, -3.89, 33.22], [-0.5, -5.29, 33.22], [-2.46, -1.8, 32.79], [-0.18, -2.47, 31.0], [-2.34, -2.05, 30.67], [-2.48, -5.13, 30.64], [-1.87, -6.13, 30.28], [-2.24, -2.22, 28.33], [-1.88, -6.29, 28.17], [-1.63, -3.26, 28.07], [-1.05, -4.28, 27.75], [3.67, -12.57, 43.74], [4.45, -10.59, 43.37], [4.26, -13.6, 43.48], [4.86, -14.64, 43.18], [4.53, -10.72, 41.24], [2.38, -10.33, 40.94], [2.22, -13.4, 40.88], [2.8, -14.41, 40.52], [2.51, -10.61, 38.77], [2.97, -14.65, 38.35], [3.13, -11.58, 38.35], [3.75, -12.55, 37.92], [6.01, -13.32, 36.21], [3.89, -12.9, 35.78], [4.05, -9.83, 35.78], [1.77, -12.47, 35.36], [4.03, -13.24, 33.64], [1.91, -12.82, 33.22], [4.65, -14.21, 33.22], [2.69, -10.72, 32.79], [4.96, -11.38, 31.01], [2.82, -10.98, 30.67], [2.66, -14.05, 30.67], [3.26, -15.07, 30.33], [2.89, -11.14, 28.26], [3.3, -15.24, 28.22], [3.51, -12.19, 28.03], [4.11, -13.22, 27.8]], "relaxed_positions_A": [[1.91, -10.06, 6.66], [-0.01, -11.16, 8.07], [1.94, -7.81, 8.03], [3.88, -8.92, 9.53], [-0.02, -8.94, 9.56], [1.94, -10.03, 11.02], [3.85, -6.7, 11.03], [1.93, -7.81, 12.81], [0.0, -11.16, 12.81], [0.0, -8.93, 14.6], [3.86, -8.93, 14.6], [-1.93, -10.04, 16.08], [1.93, -10.04, 16.08], [1.93, -7.81, 17.55], [0.0, -11.16, 17.55], [3.86, -8.93, 19.34], [0.0, -8.93, 19.34], [1.93, -10.04, 21.14], [-1.94, -10.04, 21.13], [-0.03, -11.17, 22.61], [1.95, -7.8, 22.61], [3.88, -8.91, 24.11], [-0.02, -8.94, 24.06], [1.93, -9.95, 25.45], [-0.03, -6.71, 6.66], [-1.94, -7.81, 8.07], [0.0, -4.46, 8.03], [1.95, -5.57, 9.53], [-1.96, -5.59, 9.56], [0.01, -6.69, 11.02], [1.92, -3.35, 11.03], [0.0, -4.46, 12.81], [-1.93, -7.81, 12.81], [-1.93, -5.58, 14.6], [1.93, -5.58, 14.6], [-3.86, -6.69, 16.08], [0.0, -6.69, 16.08], [0.0, -4.46, 17.55], [-1.93, -7.81, 17.55], [1.93, -5.58, 19.34], [-1.93, -5.58, 19.34], [-0.01, -6.69, 21.16], [-3.87, -6.68, 21.17], [-1.96, -7.82, 22.63], [0.01, -4.46, 22.65], [1.94, -5.57, 24.12], [-1.93, -5.63, 24.15], [0.08, -6.78, 25.5], [-1.96, -3.36, 6.66], [-3.87, -4.46, 8.07], [5.8, -14.5, 8.03], [0.01, -2.22, 9.53], [3.84, -15.63, 9.56], [-1.92, -3.34, 11.02], [7.72, -13.4, 11.03], [-1.93, -1.12, 12.81], [-3.86, -4.46, 12.81], [-3.86, -2.23, 14.6], [0.0, -2.23, 14.6], [-5.8, -3.35, 16.08], [-1.93, -3.35, 16.08], [-1.93, -1.12, 17.55], [-3.86, -4.46, 17.55], [0.0, -2.23, 19.34], [-3.86, -2.23, 19.34], [-1.96, -3.36, 21.2], [1.95, -16.74, 21.18], [-3.89, -4.49, 22.68], [-1.91, -1.11, 22.65], [0.0, -2.23, 24.13], [-3.88, -2.24, 24.19], [-1.9, -3.4, 25.52], [3.84, -13.4, 6.66], [1.92, -14.51, 8.07], [3.87, -11.15, 8.03], [5.81, -12.27, 9.53], [1.91, -12.28, 9.56], [3.88, -13.38, 11.02], [5.78, -10.05, 11.03], [3.86, -11.16, 12.81], [1.93, -14.5, 12.81], [1.93, -12.27, 14.6], [5.8, -12.27, 14.6], [0.0, -13.39, 16.08], [3.86, -13.39, 16.08], [3.86, -11.16, 17.55], [1.93, -14.5, 17.55], [5.8, -12.27, 19.34], [1.93, -12.27, 19.34], [3.85, -13.41, 21.18], [0.01, -13.39, 21.14], [1.91, -14.52, 22.66], [3.88, -11.14, 22.62], [5.81, -12.26, 24.1], [1.89, -12.24, 24.11], [3.83, -13.3, 25.43], [-1.8, -9.79, 43.63], [-1.01, -7.81, 43.26], [-1.21, -10.82, 43.37], [-0.6, -11.86, 43.07], [-0.94, -7.94, 41.13], [-3.09, -7.55, 40.83], [2.55, -7.27, 40.77], [3.14, -8.28, 40.41], [-2.95, -7.83, 38.66], [3.3, -8.52, 38.24], [-2.33, -8.8, 38.24], [-1.71, -9.77, 37.81], [0.54, -10.54, 36.1], [-1.57, -10.12, 35.67], [-1.41, -7.05, 35.67], [2.11, -6.35, 35.25], [-1.43, -10.46, 33.53], [2.25, -6.69, 33.11], [-0.81, -11.43, 33.11], [-2.77, -7.94, 32.68], [-0.5, -8.57, 30.92], [-2.66, -8.19, 30.51], [2.98, -7.93, 30.56], [3.56, -8.94, 30.21], [-2.56, -8.32, 28.29], [3.71, -9.04, 28.06], [-1.96, -9.37, 28.02], [-1.36, -10.4, 27.81], [-4.37, -5.33, 43.63], [-3.59, -3.34, 43.26], [-3.78, -6.35, 43.37], [-3.18, -7.39, 43.07], [-3.51, -3.47, 41.13], [2.07, -16.48, 40.83], [-0.03, -2.81, 40.77], [0.56, -3.82, 40.41], [-5.53, -3.37, 38.66], [0.73, -4.06, 38.24], [-4.91, -4.34, 38.24], [-4.29, -5.31, 37.81], [-2.03, -6.08, 36.1], [-4.15, -5.66, 35.67], [-3.99, -2.59, 35.67], [-0.47, -1.88, 35.25], [-4.01, -6.0, 33.53], [-0.33, -2.23, 33.11], [-3.39, -6.97, 33.11], [-5.35, -3.48, 32.68], [-3.07, -4.12, 30.93], [-5.22, -3.74, 30.53], [0.41, -3.47, 30.55], [0.99, -4.49, 30.18], [-5.14, -3.87, 28.31], [1.12, -4.57, 28.01], [-4.54, -4.91, 28.01], [-3.95, -5.94, 27.77], [0.78, -14.25, 43.63], [1.56, -12.27, 43.26], [1.37, -15.28, 43.37], [1.97, -16.32, 43.07], [1.64, -12.4, 41.13], [-0.51, -12.02, 40.83], [5.13, -11.74, 40.77], [5.71, -12.74, 40.41], [-0.38, -12.29, 38.66], [5.88, -12.99, 38.24], [0.24, -13.26, 38.24], [0.86, -14.24, 37.81], [3.12, -15.0, 36.1], [1.0, -14.58, 35.67], [1.16, -11.51, 35.67], [4.68, -10.81, 35.25], [1.14, -14.92, 33.53], [4.82, -11.16, 33.11], [1.76, -15.9, 33.11], [-0.19, -12.41, 32.68], [2.08, -13.04, 30.92], [-0.08, -12.67, 30.53], [5.56, -12.39, 30.57], [6.15, -13.4, 30.22], [0.01, -12.8, 28.33], [6.27, -13.49, 28.06], [0.63, -13.84, 28.03], [1.23, -14.86, 27.79], [1.1, -8.12, 43.63], [1.89, -6.13, 43.26], [1.69, -9.14, 43.37], [2.29, -10.18, 43.07], [1.96, -6.26, 41.13], [-0.19, -5.88, 40.83], [-0.35, -8.95, 40.77], [0.24, -9.96, 40.41], [-0.05, -6.16, 38.66], [0.41, -10.2, 38.24], [0.56, -7.13, 38.24], [1.18, -8.1, 37.81], [3.44, -8.87, 36.1], [1.33, -8.44, 35.67], [1.49, -5.38, 35.67], [-0.79, -8.02, 35.25], [1.47, -8.79, 33.53], [-0.65, -8.37, 33.11], [2.08, -9.76, 33.11], [0.13, -6.27, 32.68], [2.39, -6.91, 30.91], [0.25, -6.52, 30.51], [0.09, -9.58, 30.59], [0.69, -10.6, 30.26], [0.34, -6.7, 28.13], [0.7, -10.78, 28.16], [0.95, -7.76, 27.9], [1.54, -8.79, 27.67], [-1.48, -3.65, 43.63], [-0.69, -1.67, 43.26], [-0.88, -4.68, 43.37], [-0.28, -5.72, 43.07], [-0.61, -1.8, 41.13], [4.97, -14.81, 40.83], [-2.93, -4.48, 40.77], [-2.34, -5.49, 40.41], [-2.63, -1.69, 38.66], [-2.17, -5.73, 38.24], [-2.01, -2.67, 38.24], [-1.39, -3.64, 37.81], [0.87, -4.4, 36.1], [-1.25, -3.98, 35.67], [-1.09, -0.91, 35.67], [-3.37, -3.56, 35.25], [-1.11, -4.33, 33.53], [-3.23, -3.9, 33.11], [-0.49, -5.3, 33.11], [-2.45, -1.81, 32.68], [-0.17, -2.46, 30.92], [-2.32, -2.05, 30.53], [-2.47, -5.13, 30.57], [-1.88, -6.14, 30.21], [-2.23, -2.21, 28.29], [-1.88, -6.28, 28.07], [-1.62, -3.26, 28.04], [-1.03, -4.28, 27.75], [3.68, -12.58, 43.63], [4.46, -10.59, 43.26], [4.27, -13.61, 43.37], [4.87, -14.65, 43.07], [4.54, -10.73, 41.13], [2.39, -10.34, 40.83], [2.23, -13.41, 40.77], [2.82, -14.42, 40.41], [2.52, -10.62, 38.66], [2.98, -14.66, 38.24], [3.14, -11.59, 38.24], [3.76, -12.56, 37.81], [6.02, -13.33, 36.1], [3.9, -12.91, 35.67], [4.06, -9.84, 35.67], [1.78, -12.48, 35.25], [4.04, -13.25, 33.53], [1.93, -12.83, 33.11], [4.66, -14.22, 33.11], [2.7, -10.73, 32.68], [4.97, -11.38, 30.93], [2.83, -10.99, 30.53], [2.67, -14.06, 30.58], [3.27, -15.07, 30.24], [2.9, -11.14, 28.25], [3.31, -15.23, 28.09], [3.51, -12.18, 28.0], [4.12, -13.21, 27.77]], "largest_force_eV_per_A": 0.065}, "notes_on_the_results": {"warnings": ["NaLuS₂'s bare levels, and so the dipole, are those of its partly filled plane, and may be far from a real surface's. So may the line-up, where the crystals hardly bond."]}, "run_times": ["structure search with the learned potential PET-MAD and D3 (264 atoms): 803 s on 16 vCPUs (Intel Xeon).", "r²SCAN+rVV10 potentials and edges of a bulk crystal in our DFT code (4 atoms): 4 s on 16 vCPUs (AMD EPYC).", "HSE06 band edges of a bulk crystal in our DFT code (4 atoms): 17 s on 16 vCPUs (AMD EPYC).", "r²SCAN+rVV10 potentials and edges of a bulk crystal in our DFT code (4 atoms): 4 s on 16 vCPUs (AMD EPYC).", "HSE06 band edges of a bulk crystal in our DFT code (4 atoms): 6 s on 16 vCPUs (AMD EPYC).", "r²SCAN+rVV10 relaxation of a slab in our DFT code, 3 runs (96 to 264 atoms): 237 to 7,472 s each on 16 vCPUs (AMD EPYC, Intel Xeon).", "r²SCAN+rVV10 single point of a slab in our DFT code, 2 runs (96 to 264 atoms): 126 to 2,362 s each on 16 vCPUs (AMD EPYC, Intel Xeon).", "r²SCAN+rVV10 relaxation of a slab in our DFT code (168 atoms): 195 s on 16 vCPUs (Intel Xeon).", "r²SCAN+rVV10 single point of a slab in our DFT code (168 atoms): 84 s on 16 vCPUs (Intel Xeon)."]}